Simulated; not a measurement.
{"film": "amorphous Ga–Zn oxide (Ga:Zn = 2:1)", "defect": "one F in place of an O", "series": "F atoms in place of O in amorphous Ga–Zn oxide (Ga:Zn = 2:1), from site to site", "method": "Plane-wave PAW DFT in our DFT code, at the one k-point (¼, ¼, ¼) and at the film's own fixed lattice. r²SCAN found the structures, with the middle of a smooth cutoff at 330 eV in the searches and then at 540 eV. HSE06, DD-PBE0 and HISS are single points at those structures, at 510 eV. DD-PBE0 has 1/ε∞ = 0.313 of exact exchange, by the film's calculated ε∞, and HISS is a double range-separated hybrid. An even number of electrons was relaxed without spin, and then tested for a lower magnetic state in r²SCAN, but not in the hybrids. \"HSE06, relaxed\" is no single point, but has each structure converged again in HSE06. At each charge DFT relaxed starting structures about the site. Where a first round of those gave a form of the wanted sort, with an even number of electrons, a learned potential proposed more. The lowest form of that sort was taken, which needn't be the lowest in the cell. Where hops were searched, it then settled, step by step, into any lower minimum that it reaches with its charge kept, either over less than 0.2 eV or, if that minimum is no hop away, by a way no higher than its lowest hop. The film wasn't annealed about it. At +1 it's the ion F⁻ at the chosen O's site, or within 2.5 Å of it. At −1, r²SCAN searched for a form that traps two further electrons on metals, of which one lies within 4.2 Å of that site or of the ion. Where there is none, or the level (+1/−1) lies over the conduction edge, it's a shallow donor as far as this search shows, and any such trap is at most metastable. Its starts had the ion at or beside its site, so that form and level are for an ion that has had no time to diffuse away. Parting into a neutral vacancy and a distant ion is often lower, and is estimated apart, where both were calculated. That adds the vacancy's formation energy to that of the added ion that is its cell's lowest in r²SCAN, with no interaction or barrier. Charge 0 wasn't searched, since all three traps of one electron that we tested gave it to the band in a larger cell. A hop moves the defect by over 1.5 Å, or changes which anions are bonded to each other. It keeps its charge all the way, and in r²SCAN has a barrier back of at least 0.15 eV. Ways on which the charge leaves for a band weren't aimed at, and don't count. A move of under 2.5 Å counts only if the ion both loses a metal and gains one. Changing places with an O was hardly searched. A hop may only cross the void that it's in, and leaving that can take several times as much, so the lowest doesn't show how mobile it is. Its hops were aimed at places between the film's atoms. Most leave its own site vacant, though an O may move in. Those by way of a second vacancy, which may be far lower, weren't searched. A hop's barrier is r²SCAN's highest saddle over the start, with no zero-point energy or correction for images. Where it has several, those within 0.1 eV of that one were tested too, and some lower ones, as where its prefactor is large. Its rate adds the waiting time over any of them that lengthens the wait by a quarter or more in some method. An untested one may still be the slowest. A rate is along that one way, and counts no time in any minimum but the start. A hop's end may fall further. A single hop may be undone, so these aren't the activation energies of diffusion. Climbing-image nudged elastic bands (NEBs) ran towards the likeliest neighbouring minima. A saddle was sought at each hump, and any that converged was relaxed down both sides, until saddles, or NEBs with no hump, joined the two ends, or a few rounds had run. The lowest hops found are given, with each sort of end in turn. Rates are from harmonic transition-state theory with quantum modes and no thermal expansion, times Skodje and Truhlar's tunnelling factor for a parabolic barrier. A prefactor is one saddle's rate divided by exp(−barrier/kT), so it includes the zero-point energy, which the barrier leaves out. Every method's rate has r²SCAN's prefactor, in which any other mode within 15 cm⁻¹ of zero counts as 15. The modes are the whole cell's, at the lower cutoff. Structures and charges are r²SCAN's. A way that was still unjoined after a few rounds of NEBs was dropped, unless those put it under every joined hop, in which case more were run. In, Ga and Zn count as bonded to O, F or N within 2.65, 2.35 and 2.5 Å, and to Cl within 0.35 more. Two anions are bonded within 2.1 Å, or 2.3 with Cl. A metal's count of O leaves out an added O₂. Its bond to O is broken or made if it passes that length by 0.15 Å on both sides.", "film's_making": "The film is modelled by 8 cubic, periodic and stoichiometric cells of 168 atoms, with no surface and no hydrogen of their own. A learned potential cooled each from a melt, at 10 K/ps from 1,900 to 700 K, at no pressure. r²SCAN relaxed the cells to zero pressure, though a cube keeps a shear stress of about 1 GPa, and aged them: it put a vacancy (neutral, and +2) or a proton at each O, or a hydride beside each metal atom, relaxed, undid that and relaxed again, and kept any form that was over 0.04 eV lower with no O–O or metal–metal bond. A wider search can still find lower ones. A sputtered or ALD film isn't made so, and its structure may differ.", "known_errors": "At 14 sites of seven such defects in two compositions, r²SCAN's search was repeated with about twice the starts and paths. Two, of F and Cl in an O's place, found lower starts and hadn't ended. Of the others' 14 lowest barriers, eight stayed within 0.05 eV, and six fell, by 3 to 23%, so a lower hop is often missed. Converged again in cells four times as large, in r²SCAN at the lower cutoff, 13 barriers moved by 0.06 eV (root mean square; 4% of their mean), and one of them by about 20%. Another, which moves 26 atoms, didn't converge there. At the same structures, 94 r²SCAN barriers, none of them O₂'s, differed in VASP by 0.05 eV (root mean square; 4% of their mean), and the oxide ion's by 9%. Against the RPA at the same structures, 131 barriers of F, Cl, N₂ and the oxide ion differed by 8% in r²SCAN, 4% in HSE06, 5% in DD-PBE0 and 14% in HISS (root mean squares, over their mean of 1.3 eV). These defects' prefactors weren't tested, and nor was the harmonic approximation.", "lab_check": "We know of no measured barrier or rate that is surely this defect's, so these values are unchecked.", "cell": {"atoms": "Ga48 Zn24 O96", "side_Å": 12.84, "film's_density_g/cm³": 5.08}, "site": "cell 6, site 112 (Ga3), an O that was chosen at random, apart from its cell's others", "charges": [{"charge": "+1", "start": {"it_is": "a fluoride ion", "its_anions": [{"atom": "F", "its_metals_(and_how_many_O_each_has)": "Ga at 1.92 Å (3 O), Ga at 1.94 Å (4 O)", "Bader_charge_e": -0.78}]}, "search": "18 relaxations at neighbouring places, 15 NEBs and 16 saddles, some of which may be the same", "hops": [{"hop": "F moves to another place", "its_move_Å": 4.28, "its_metals": {"kept": "none", "lost": "Ga2", "gained": "GaZn2"}, "from_its_site_at_the_start_and_the_end_Å": [0.4, 4.0], "an_O_ends_within_1_Å_of_where_it_was": false, "saddles_on_the_way": 3, "film's_change": {"furthest_move": "F by 4.28 Å", "move_over_0.5_Å": "1 F, 2 Zn, 1 Ga and 1 O", "bonds_broken": "2 Zn–O", "bonds_made": "2 Ga–O and 3 Zn–O"}, "saddle": {"its_unstable_mode_moves_most": "F", "its_anions": [{"atom": "F", "its_metals_(and_how_many_O_each_has)": "Ga at 1.93 Å (4 O), Zn at 2.42 Å (4 O)", "Bader_charge_e": -0.81}], "atoms_within_3.5_Å_of_the_moving_F_xyz": "F 0.00 0.00 0.00; Ga 0.98 1.02 1.31; Zn -2.09 0.76 0.96; O 2.25 1.10 -0.19; O -1.68 -1.32 1.43; O -0.64 1.67 1.87; Ga -1.80 -1.89 -0.28; O -1.57 -0.96 -1.92; O 1.31 -0.50 2.49; Zn 1.44 1.62 -1.88; Zn -0.44 -1.40 2.87; O -0.24 1.85 -2.68; O -3.03 1.17 -0.71; O 2.14 -0.11 -2.64; Ga -1.02 0.32 -3.24", "imaginary_wavenumber_cm⁻¹": 50}, "end": {"it_is": "a fluoride ion", "its_anions": [{"atom": "F", "its_metals_(and_how_many_O_each_has)": "Zn at 2.06 Å (3 O), Ga at 2.12 Å (4 O), Zn at 2.13 Å (4 O)", "Bader_charge_e": -0.8}]}, "end_over_the_start_eV": {"r²SCAN": 1.09, "HSE06": 1.18, "DD-PBE0": 1.22, "HISS": 1.3, "HSE06, relaxed": 1.17}, "barrier_eV": {"r²SCAN": 1.62, "HSE06": 1.69, "DD-PBE0": 1.73, "HISS": 1.81, "HSE06, relaxed": 1.7}, "barrier's_range_across_methods": {"eV": 0.19, "percent_of_their_mean": 11}, "zero-point_change_eV": -0.02, "rates": {"100 °C": {"prefactor_THz": 8.7, "log10_of_the_rate_per_second": {"r²SCAN": -9.0, "HSE06": -9.9, "DD-PBE0": -10.4, "HISS": -11.5, "HSE06, relaxed": -10.0}, "range_in_decades": 2.6}, "250 °C": {"prefactor_THz": 8.2, "log10_of_the_rate_per_second": {"r²SCAN": -2.7, "HSE06": -3.4, "DD-PBE0": -3.7, "HISS": -4.6, "HSE06, relaxed": -3.4}, "range_in_decades": 1.8}, "400 °C": {"prefactor_THz": 8.0, "log10_of_the_rate_per_second": {"r²SCAN": 0.7, "HSE06": 0.2, "DD-PBE0": 0.0, "HISS": -0.7, "HSE06, relaxed": 0.2}, "range_in_decades": 1.4}}}], "barriers_of_the_other_hops_that_were_found,_in_r²SCAN_at_the_lower_cutoff_eV": [1.76, 2.55, 2.64, 2.93, 3.52]}], "note_on_the_runs": "A run of rough relaxations has up to four, with the time of all and the steps of the longest.", "run_times": ["rough r²SCAN relaxations of a search, in our DFT code, 5 runs (168 atoms): 311 to 1,282 s each on 4 vCPUs (AMD EPYC, AMD EPYC 9755, Intel Xeon).", "rough r²SCAN bands, with their saddles and descents, in our DFT code, 15 runs (168 atoms): 450 to 2,968 s each on 4 vCPUs (AMD EPYC, AMD EPYC 9755, Intel Xeon).", "r²SCAN saddle search and single point, in our DFT code (168 atoms): 203 s on 8 vCPUs (AMD EPYC).", "single points in HSE06, DD-PBE0, HISS, with the search for lower states, in our DFT code, 2 runs (168 atoms): 38 to 41 s each on one H100.", "HSE06 saddle search and single point, in our DFT code (168 atoms): 25 s on one H100.", "r²SCAN relaxation and single point, in our DFT code (168 atoms): 162 s on 8 vCPUs (AMD EPYC).", "HSE06 relaxation and single point, in our DFT code (168 atoms): 21 s on one H100.", "the whole cell's rough r²SCAN force constants, by finite differences, in our DFT code, 2 runs (168 atoms): 193 to 211 s each on one H100."]}